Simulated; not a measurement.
{"material": "amorphous Si₇₀Ta₃₀ oxynitride with 18% N", "family": "silicate, aluminate and oxynitride glasses", "design": {"Al": 0, "Mg": 0, "Sr": 0, "La": 0, "Y": 0, "Sc": 0, "Ta": 30, "Ti": 0, "nitrogen": 18}, "nominal_atomic_percent": {"Si": 23.55, "Ta": 10.09, "O": 54.41, "N": 11.94}, "method": "One small cell of this glass, which a learned potential quenched from the melt. r²SCAN in the DFT code relaxed the atoms without spin, in a cell whose volume the potential had set, and HSE06 was run on the result. A gap lies between a cell's highest filled and lowest empty levels at Γ, so tail and defect states count. The formation energy is from the elements' crystals and O₂ and N₂ molecules, with no correction. The quench is many orders of magnitude faster than any real melt's, and the glass has no hydrogen or pores, so a deposited film may be denser or lighter. This composition may crystallise, unmix or lose nitrogen when it is really melted.", "check_against_measurements": "None of these values has been checked against measurements.", "atoms_in_the_cell": {"N": 10, "O": 45, "Si": 20, "Ta": 8}, "shows_crystalline_order": false, "formation_energy_ev_per_atom": -2.479, "r2scan_gap_ev": 2.987, "hse06_gap_ev": 3.894, "relaxation": {"converged": true, "steps": 19, "energy_change_ev": -0.231, "largest_force_left_ev_per_angstrom": 0.042}, "structure_from_the_learned_potential": {"cubic_cell_side_angstrom": 10.69, "positions_angstrom": {"N": [[3.883, 5.22, 9.915], [3.155, 2.5, 9.263], [7.309, 9.217, 4.004], [5.565, 1.691, 0.039], [7.433, 3.523, 9.217], [3.679, 7.529, 1.179], [10.065, 10.306, 9.068], [7.15, 1.417, 5.047], [10.383, 8.098, 4.535], [1.49, 9.005, 2.328]], "O": [[6.217, 6.597, 3.97], [4.903, 5.033, 2.351], [1.998, 7.149, 4.272], [10.623, 5.763, 6.332], [9.454, 1.979, 3.659], [10.058, 5.322, 3.231], [8.901, 5.174, 0.712], [5.675, 8.424, 7.357], [3.316, 4.098, 6.712], [5.204, 8.419, 9.839], [0.269, 7.554, 8.159], [3.063, 3.435, 1.245], [4.931, 10.096, 1.043], [8.474, 1.982, 1.014], [7.525, 10.33, 0.095], [7.115, 6.217, 7.837], [7.735, 0.74, 8.511], [9.336, 10.413, 5.13], [2.871, 1.834, 5.185], [10.224, 2.588, 9.277], [4.768, 0.068, 4.392], [9.531, 1.792, 6.423], [1.666, 6.186, 1.338], [7.888, 8.679, 8.758], [7.518, 4.627, 2.844], [2.254, 0.411, 0.415], [1.528, 4.275, 4.813], [8.362, 7.116, 2.568], [1.225, 5.136, 8.632], [10.494, 3.183, 1.325], [3.08, 8.967, 8.338], [5.115, 0.085, 8.498], [1.383, 0.105, 7.684], [5.649, 2.495, 7.086], [6.592, 0.668, 2.488], [9.342, 5.189, 8.475], [1.21, 2.683, 7.042], [1.397, 8.476, 10.494], [7.672, 3.946, 6.523], [5.822, 3.915, 4.671], [6.215, 8.011, 1.668], [2.174, 9.848, 4.786], [8.199, 8.088, 6.254], [0.062, 0.587, 1.926], [2.636, 0.755, 2.853]], "Si": [[6.283, 0.367, 0.923], [6.561, 2.945, 5.78], [2.22, 3.189, 5.851], [1.27, 8.647, 4.033], [8.873, 1.27, 5.019], [0.003, 5.947, 7.947], [8.365, 10.126, 9.344], [8.853, 8.871, 4.95], [4.699, 9.172, 8.474], [1.569, 10.677, 1.854], [4.976, 8.484, 0.747], [2.006, 7.806, 1.178], [9.806, 1.916, 2.053], [6.954, 7.791, 3.082], [7.201, 7.837, 7.535], [8.737, 5.563, 2.291], [6.069, 5.025, 3.486], [7.806, 4.72, 7.983], [3.151, 0.438, 4.373], [6.4, 0.13, 4.022]], "Ta": [[9.023, 3.429, 10.538], [1.097, 9.167, 8.764], [3.534, 1.9, 0.271], [3.494, 5.416, 1.062], [6.162, 1.737, 8.779], [10.666, 1.386, 7.874], [0.529, 5.948, 4.572], [2.918, 4.255, 8.586]]}}, "structure_relaxed_by_dft": {"cubic_cell_side_angstrom": 10.69, "positions_angstrom": {"N": [[3.767, 5.227, 9.852], [3.56, 2.412, 9.191], [7.313, 9.215, 4.005], [5.617, 1.642, 0.064], [7.494, 3.581, 9.258], [3.662, 7.519, 1.106], [9.971, 10.353, 8.981], [7.198, 1.425, 5.051], [10.391, 8.086, 4.526], [1.514, 9.031, 2.328]], "O": [[6.193, 6.6, 3.926], [4.876, 5.043, 2.304], [1.994, 7.163, 4.231], [10.636, 5.801, 6.303], [9.504, 1.98, 3.703], [10.032, 5.359, 3.284], [8.941, 5.185, 0.729], [5.626, 8.38, 7.299], [3.387, 4.151, 6.751], [5.206, 8.386, 9.806], [0.249, 7.597, 8.114], [3.1, 3.395, 1.124], [4.92, 10.097, 1.002], [8.51, 2.014, 1.052], [7.558, 10.259, 0.145], [7.072, 6.205, 7.814], [7.504, 0.723, 8.579], [9.351, 10.392, 5.16], [2.872, 1.844, 5.21], [10.293, 2.589, 9.372], [4.78, 0.106, 4.394], [9.612, 1.774, 6.46], [1.656, 6.195, 1.361], [7.821, 8.69, 8.721], [7.501, 4.642, 2.804], [2.227, 0.434, 0.397], [1.585, 4.273, 4.855], [8.358, 7.129, 2.567], [1.216, 5.173, 8.617], [10.549, 3.233, 1.404], [3.009, 8.834, 8.335], [4.951, 10.68, 8.448], [1.451, 0.184, 7.89], [5.639, 2.493, 7.024], [6.596, 0.643, 2.5], [9.339, 5.256, 8.428], [1.347, 2.771, 7.195], [1.324, 8.473, 10.51], [7.682, 3.951, 6.52], [5.823, 3.913, 4.637], [6.203, 8.028, 1.652], [2.159, 9.877, 4.787], [8.192, 8.07, 6.242], [0.069, 0.599, 1.955], [2.67, 0.782, 2.835]], "Si": [[6.322, 0.326, 0.935], [6.578, 2.965, 5.765], [2.275, 3.207, 5.907], [1.267, 8.666, 4.027], [8.927, 1.257, 5.053], [0.006, 5.973, 7.914], [8.273, 10.129, 9.329], [8.861, 8.856, 4.95], [4.634, 9.051, 8.435], [1.577, 0.017, 1.849], [4.969, 8.479, 0.715], [2.002, 7.821, 1.191], [9.877, 1.971, 2.095], [6.944, 7.797, 3.063], [7.166, 7.813, 7.501], [8.738, 5.575, 2.295], [6.049, 5.031, 3.445], [7.805, 4.73, 7.998], [3.156, 0.458, 4.367], [6.424, 0.133, 4.044]], "Ta": [[8.985, 3.441, 10.564], [1.073, 9.163, 8.795], [3.616, 1.833, 0.262], [3.452, 5.419, 1.018], [5.862, 1.645, 8.743], [10.673, 1.377, 7.982], [0.565, 5.949, 4.564], [2.861, 4.166, 8.573]]}}, "run_times": ["a learned potential's quench at 7 K/ps in LAMMPS, 4 melts to a run, 4 runs (398 to 401 atoms): 4,054 to 4,330 s each on 4 vCPUs (AMD EPYC).", "a learned potential's quench of 6 small cells in LAMMPS (80 atoms): 198 s on 4 vCPUs (AMD EPYC).", "r²SCAN relaxation, 6 runs (80 to 83 atoms): 36 to 153 s each on 16 vCPUs (AMD EPYC, Intel Xeon).", "r²SCAN single point, 6 runs (80 to 83 atoms): 5 to 20 s each on 16 vCPUs (AMD EPYC, Intel Xeon).", "HSE06 single point, 6 runs (80 to 83 atoms): 13 to 25 s each on 16 vCPUs (AMD EPYC, Intel Xeon)."]}